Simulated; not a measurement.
{"material": "Pm-3m K₃AuO(110) on Fm-3m CaF₂(110)", "family": "junctions of semiconductors and insulators", "design": {"substrate": "CaF2", "film": "K3AuO", "fit": 1}, "method": "One abrupt interface between two stoichiometric slabs in vacuum, at 0 K, with the film strained to the substrate. Indices are on the axes of each space group's standard setting. Each crystal was relaxed beforehand in r²SCAN+rVV10 in VASP. The learned potential PET-MAD ranked its faces and endings, and with D3 chose the arrangement, and but for magnetic metals and some other magnets set the film's thinning and inner displacements and each slab's far face, which DFT holds as they are. r²SCAN+rVV10 in our DFT code (PAW, 480 eV, dipole correction) relaxed up to 6 Å on each side of the interface, and the same atoms of each slab alone, for up to three pairs of endings. The values are those of the pair with the highest work of separation less the cost of its two cuts, which is the potential's less what the bare slabs gain in DFT. Band edges are those of the unstrained bulk crystals in HSE06, plus any spin–orbit shift from r²SCAN in VASP, lined up by the atoms' potentials in each slab's middle, and followed to the interface along any field there.", "check_against_measurements": {"summary": "The valence offsets were compared with published measurements on 103 pairs, whatever face was measured, and the conduction offsets on 40, many of them derived from measured gaps. They were 0.91 and 0.93 eV off (root mean square). Half of the valence offsets were within 0.38 eV, but 19 missed by over 1 eV, and the worst by 3.9 eV. Sorted afterwards, those with a face that is said to be made neutral by a partly filled plane, or with a warning of a field, did no better than predicting no change, and those with a gap of over 6 eV were about 1.2 eV off. The work and the dipole are unchecked. About a fifth of the library was added after this comparison: most of its magnets, ordered alloys and semimetals, every crystal of over 24 atoms, and those with Pr, Nd or a noble gas.", "properties": {"valence offset": {"bar": "missed, with a mean error in a change of 0.92 eV, against a bar of 0.35 and 1.76 for predicting no change", "least_change_taken_as_resolved": "0.95 eV"}, "conduction offset": {"bar": "missed, with a mean error in a change of 0.70 eV, against a bar of 0.35 and 1.42 for predicting no change", "least_change_taken_as_resolved": "0.95 eV"}}}, "known_limit": "Our DFT code often warns that a k-mesh, which is shifted off Γ, lacks the crystal's symmetry. For 107 bulk crystals with that warning, the HSE06 gaps were within 0.1 eV of VASP's. Its effect on the slabs is untested.", "warnings": ["Nothing tests how far the two crystals would react in time, or whether this interface could be grown. Other faces, endings or oxygen contents can give very different values."], "caution": "Some of these results are doubtful; see the notes after them.", "substrate": {"formula": "CaF2", "space_group": "Fm-3m", "lattice_lengths_A": [5.427, 5.427, 5.427], "face": "(110)", "cells_in_the_ending": 1, "outer_planes_before_relaxing": "CaF₂, CaF₂ at 1.9 Å", "on_the_relaxed_bare_face": "each element's outermost atom lies at a depth of 0.0 Å for F and 0.2 Å for Ca", "hse06_gap_eV": 9.49, "r2scan_rvv10_gap_without_spin_orbit_coupling_eV": 7.94, "spin_orbit_coupling_included": false, "bare_ionisation_energy_eV": 8.78, "bare_electron_affinity_eV": -0.71}, "film": {"formula": "K3AuO", "space_group": "Pm-3m", "lattice_lengths_A": [5.185, 5.185, 5.185], "face": "(110)", "cells_in_the_ending": 1, "outer_planes_before_relaxing": "K, KAuO at 1.8 Å (the cut goes through a plane of K₂, and leaves it partly filled, with K)", "on_the_relaxed_bare_face": "each element's outermost atom lies at a depth of 0.0 Å for K, 1.4 Å for O and 1.5 Å for Au", "note": "The lattice lengths are the unstrained crystal's, and the bare levels the strained film's.", "hse06_gap_eV": 1.41, "r2scan_rvv10_gap_without_spin_orbit_coupling_eV": 0.65, "spin_orbit_coupling_included": true, "bare_ionisation_energy_eV": 2.53, "bare_electron_affinity_eV": 1.12}, "fit": "1 cell of K₃AuO(110) on 2 of CaF₂(110), with [001] along [001], in 41.6 Å² and 90 atoms; the film is strained by +4.7% and +4.7% in the plane and −3.1% along its normal", "values": {"valence_offset_eV": 4.18, "conduction_offset_eV": -3.91, "work_of_separation_J_per_m2": 0.6, "shortest_distance_across_A": 2.28, "interface_dipole_eV": -2.07, "alignment": "straddling (type I), with the lower conduction edge in K₃AuO and the higher valence edge in K₃AuO"}, "standard_errors": {}, "definitions": {"valence_offset_eV": "The film's valence edge less the substrate's.", "conduction_offset_eV": "The film's conduction edge less the substrate's.", "work_of_separation_J_per_m2": "The energy to part the interface into two relaxed slabs, with the film still strained.", "shortest_distance_across_A": "The shortest distance between an atom of the substrate and one of the film.", "interface_dipole_eV": "How far joining raises the film's levels against the substrate's, from where a common vacuum level puts them."}, "search": ["the learned potential PET-MAD, with D3's dispersion, relaxed 32 placings, and has a work of separation of 0.68 J/m² for this one", "CaF₂ ends, before relaxing and in one cell of its face, in CaF₂, CaF₂ at 1.9 Å", "K₃AuO ends, before relaxing and in one cell of its face, in K, KAuO at 1.8 Å (the cut goes through a plane of K₂, and leaves it partly filled, with K)"], "other_endings": [], "bonding": "shortest distance across 2.28 Å (O–Ca, the film's atom first); contacts within 1.17 times their covalent radii and 0.7 Å of both atoms' shortest: O–Ca 2.4 per nm² at 2.28 Å, K–F 9.6 per nm² at 2.52–2.71 Å, K–Ca 2.4 per nm² at 3.07 Å", "structure": {"cell_A": [[0.0, 5.427, 0.0], [-7.675, 0.0, 0.0], [0.0, 0.0, 53.76]], "symbols": "Ca F F Ca F F Ca F F Ca F F Ca F F Ca F F Ca F F Ca F F Ca F F Ca F F Ca F F Ca F F Ca F F Ca F F Ca F F Ca F F Ca F F Ca F F Ca F F Ca F F K K Au O K K K Au O K K K Au O K K K Au O K K K Au O K K K Au O K", "substrate_atoms": 60, "positions_from_the_learned_potential_A": [[-1.92, 2.71, 7.47], [-3.83, 4.0, 7.29], [-3.83, 1.43, 7.28], [-3.84, 5.43, 9.14], [-1.92, 1.35, 9.24], [-1.92, 4.08, 9.25], [-1.92, 2.71, 11.16], [-3.84, 4.07, 11.13], [-3.84, 1.35, 11.13], [-3.84, 0.0, 13.06], [-1.92, 1.36, 13.06], [-1.92, 4.07, 13.06], [-1.92, 2.71, 14.98], [-3.84, 4.07, 14.98], [-3.84, 1.36, 14.98], [-3.84, 0.0, 16.9], [-1.92, 1.36, 16.9], [-1.92, 4.07, 16.9], [-1.92, 2.71, 18.81], [-3.84, 4.07, 18.81], [-3.84, 1.36, 18.81], [-3.83, 0.0, 20.74], [-1.94, 1.37, 20.77], [-1.94, 4.07, 20.77], [-1.95, 2.72, 22.73], [-3.84, 4.07, 22.74], [-3.85, 1.36, 22.74], [-3.92, 0.0, 24.68], [-1.83, 1.31, 24.62], [-1.83, 4.15, 24.65], [-5.75, 2.71, 7.47], [-7.67, 4.0, 7.29], [-7.67, 1.43, 7.28], [-7.67, 5.43, 9.14], [-5.75, 1.35, 9.24], [-5.75, 4.08, 9.25], [-5.76, 2.71, 11.16], [-7.67, 4.07, 11.13], [-7.67, 1.35, 11.13], [0.0, 0.0, 13.06], [-5.76, 1.36, 13.06], [-5.76, 4.07, 13.06], [-5.76, 2.71, 14.98], [0.0, 4.07, 14.98], [-7.67, 1.36, 14.98], [-7.67, 0.0, 16.9], [-5.76, 1.36, 16.9], [-5.76, 4.07, 16.9], [-5.76, 2.71, 18.81], [-7.67, 4.07, 18.81], [0.0, 1.36, 18.81], [-0.01, 5.43, 20.66], [-5.73, 1.35, 20.75], [-5.74, 4.07, 20.75], [-5.73, 2.71, 22.67], [-7.67, 4.03, 22.56], [-7.67, 1.38, 22.55], [-7.62, 5.42, 24.24], [-5.83, 1.35, 24.62], [-5.82, 4.09, 24.61], [-6.21, 5.38, 46.48], [-0.83, 2.68, 45.05], [-4.71, 2.68, 45.0], [-0.49, 5.39, 45.05], [-2.68, 5.39, 43.6], [-6.5, 5.38, 43.08], [-4.38, 2.67, 41.55], [-0.54, 2.67, 41.55], [-4.38, 5.38, 41.55], [-6.3, 5.38, 39.78], [-2.46, 5.38, 39.78], [-0.54, 2.67, 38.0], [-4.38, 2.67, 38.0], [-0.54, 5.38, 38.0], [-2.46, 5.38, 36.22], [-6.3, 5.38, 36.22], [-4.38, 2.67, 34.45], [-0.54, 2.67, 34.45], [-4.38, 5.38, 34.45], [-6.3, 5.38, 32.67], [-2.46, 5.38, 32.67], [-0.44, 2.67, 30.91], [-4.42, 2.64, 30.94], [-0.55, 5.4, 30.87], [-2.77, 5.27, 29.44], [-6.18, 0.04, 28.84], [-4.67, 2.72, 26.6], [-0.16, 2.8, 27.79], [-3.98, 0.01, 27.01], [-1.54, 0.1, 26.8]], "relaxed_positions_A": [[-1.92, 2.71, 7.47], [-3.83, 4.0, 7.29], [-3.83, 1.43, 7.28], [-3.84, 5.43, 9.14], [-1.92, 1.35, 9.24], [-1.92, 4.08, 9.25], [-1.92, 2.71, 11.16], [-3.84, 4.07, 11.13], [-3.84, 1.35, 11.13], [-3.84, 0.0, 13.06], [-1.92, 1.36, 13.06], [-1.92, 4.07, 13.06], [-1.92, 2.71, 14.98], [-3.84, 4.07, 14.98], [-3.84, 1.36, 14.98], [-3.84, 0.0, 16.9], [-1.92, 1.36, 16.9], [-1.92, 4.07, 16.9], [-1.92, 2.71, 18.81], [-3.84, 4.07, 18.81], [-3.84, 1.36, 18.81], [-3.83, -0.0, 20.76], [-1.93, 1.36, 20.74], [-1.93, 4.07, 20.74], [-1.94, 2.71, 22.74], [-3.83, 4.06, 22.69], [-3.83, 1.36, 22.7], [-3.91, -0.0, 24.66], [-1.84, 1.32, 24.6], [-1.85, 4.15, 24.63], [-5.75, 2.71, 7.47], [-7.67, 4.0, 7.29], [-7.67, 1.43, 7.28], [-7.67, 5.43, 9.14], [-5.75, 1.35, 9.24], [-5.75, 4.08, 9.25], [-5.76, 2.71, 11.16], [-7.67, 4.07, 11.13], [-7.67, 1.35, 11.13], [0.0, 0.0, 13.06], [-5.76, 1.36, 13.06], [-5.76, 4.07, 13.06], [-5.76, 2.71, 14.98], [0.0, 4.07, 14.98], [-7.67, 1.36, 14.98], [-7.67, 0.0, 16.9], [-5.76, 1.36, 16.9], [-5.76, 4.07, 16.9], [-5.76, 2.71, 18.81], [-7.67, 4.07, 18.81], [0.0, 1.36, 18.81], [-0.01, 5.43, 20.68], [-5.74, 1.35, 20.73], [-5.74, 4.07, 20.73], [-5.73, 2.7, 22.66], [-7.67, 4.04, 22.56], [-7.67, 1.36, 22.56], [-7.61, 5.4, 24.28], [-5.81, 1.34, 24.56], [-5.8, 4.07, 24.54], [-6.26, 5.4, 46.34], [-0.88, 2.69, 44.91], [-4.76, 2.69, 44.86], [-0.54, 5.4, 44.91], [-2.74, 5.4, 43.46], [-6.55, 5.4, 42.94], [-4.43, 2.69, 41.41], [-0.6, 2.69, 41.41], [-4.43, 5.4, 41.41], [-6.35, 5.4, 39.64], [-2.51, 5.4, 39.64], [-0.6, 2.69, 37.86], [-4.43, 2.69, 37.86], [-0.6, 5.4, 37.86], [-2.51, 5.4, 36.08], [-6.35, 5.4, 36.08], [-4.43, 2.69, 34.31], [-0.6, 2.69, 34.31], [-4.43, 5.4, 34.31], [-6.35, 5.4, 32.53], [-2.51, 5.4, 32.53], [-0.49, 2.68, 30.73], [-4.5, 2.57, 30.86], [-0.64, 5.41, 30.65], [-2.93, 5.15, 29.39], [-6.27, 0.1, 28.76], [-4.66, 2.73, 26.57], [-0.09, 2.91, 27.54], [-4.01, 0.02, 26.94], [-1.58, 0.23, 26.85]], "largest_force_eV_per_A": 0.072}, "notes_on_the_results": {"warnings": ["K₃AuO's bare levels, and so the dipole, are those of its partly filled plane, and may be far from a real surface's. So may the line-up, where the crystals hardly bond.", "The joined cell has rearranged, moving an atom of K in K₃AuO by 1.7 Å, and another search could end elsewhere."]}, "run_times": ["structure search with the learned potential PET-MAD and D3 (90 atoms): 165 s on 16 vCPUs (AMD EPYC).", "r²SCAN+rVV10 potentials and edges of a bulk crystal in our DFT code, 2 runs (3 to 5 atoms): 5 to 9 s each on 16 vCPUs (AMD EPYC, Intel Xeon).", "HSE06 band edges of a bulk crystal in our DFT code, 2 runs (3 to 5 atoms): 5 s each on 16 vCPUs (AMD EPYC, Intel Xeon).", "r²SCAN+rVV10 relaxation of a slab in our DFT code, 3 runs (30 to 90 atoms): 27 to 250 s each on 16 vCPUs (AMD EPYC).", "r²SCAN+rVV10 single point of a slab in our DFT code, 3 runs (30 to 90 atoms): 26 to 190 s each on 16 vCPUs (AMD EPYC, Intel Xeon)."]}